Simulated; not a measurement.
{"property": "nucleation of a metal on a surface: a small cluster, flat against heaped", "metal": "Ta", "atoms": 6, "substrate": "monolayer 1T-HfS₂", "series": ["Ta clusters on monolayer 1T-HfS₂, by the number of atoms", "Clusters of 6 atoms on monolayer 1T-HfS₂, by the metal", "Clusters of 6 Ta atoms, by the substrate"], "slab": "It's one free-standing layer. Its cell has 48 atoms.", "method": "Plane-wave PAW DFT, with a dipole correction, a 2×2 k-mesh and 0.03 eV of Gaussian smearing, from which the energies are extrapolated to none. r²SCAN+rVV10 (cutoff 450 eV) chose the structures. PBEsol (420 eV) and rev-vdW-DF2 (420 eV) relaxed those again wherever they give a value, with no wider search. Each of these has its own lattice constant. HSE06+D3(BJ) (420 eV) gives single points on r²SCAN+rVV10's structures. In the DFT code each final energy had a search for lower electronic states with collinear spins, which doesn't try every magnetic order. There is no spin–orbit, zero-point or thermal term, and no vibrations were calculated. The free atom is in each method's lowest state, which needn't be the real atom's.", "search": "The learned potentials PET-MAD-S v1.6.0 and PET-OMat-S v1.0.0 (with D3) and a third one relaxed 510 random, grown and altered starts, and any that split or came within 4.3 Å of its periodic image was dropped. r²SCAN+rVV10 at 450 eV on a 1×1 k-mesh shifted off Γ began to relax 27 of their low structures, and went on with 6, of which 3 had the full settings. A potential also chose some of the relaxations' steps, but every structure here ends on DFT's own forces (at most 0.06 eV/Å, or 0.08 in the other relaxed methods).", "definitions": "A cluster is heaped if an atom sits on top of others, or stands over 1.2 Å above one and clearly further from the slab, so an upright one counts. Any other is called flat, and can be tilted, puckered or even three-dimensional. Either may be a saddle. One under which a bond of the slab has parted counts apart, as reacted. Reactions, alloying and defects weren't searched for. But for their difference, the energies are of the lower of flat and heaped, and a positive binding is a gain.", "known_errors": "This method missed our own marks against measurements. In r²SCAN+rVV10, dimers' binding on metals had a median error of 47% (0.09 eV; always guessing the measured median gives 34%), too strong in 6 of 14, with the right sign in 10 of 11 changes over 0.1 eV. Lone atoms' binding, nearly all on metals, had a median error of 26% (0.53 eV; always guessing the measured median gives 15%), too strong in 21 of 26, with the right sign in 48 of 62 changes over 0.1 eV. Whether the flat cluster of six is the lower gave the observed wetting in 50 of 59 pairs, and wrongly said 'wets' in 9 and 'does not wet' in 0, while guessing that metals alone are wetted gets 50. No nitride, silica or passivated face was among these. A search of twice the effort from another seed, on 25 random pairs of this sort, ended over 0.1 eV lower for 8 of 129 structures and as much higher for 1 (by at most 1.2 eV, or 11% of that one's binding against free atoms). It found 6 forms that the first hadn't, and missed 3. With a denser mesh (and a metal one layer thicker) or a wider sheet, the binding per atom of 12 clusters of four against free atoms moved by at most 0.09 eV (2%). Heaped less flat moved by at most 0.11 eV (10% of its mean size), but for one case whose new search missed the lowest heap, by 2.0 eV.", "doubts": ["Some of these results are doubtful; see the notes after them."], "energies_eV": {"heaped less flat, for the whole cluster (positive if flat is lower)": {"r²SCAN+rVV10": -1.89, "PBEsol": -1.65, "rev-vdW-DF2": -1.89, "HSE06+D3(BJ)": -1.69}, "binding per atom, against lone adatoms": {"r²SCAN+rVV10": 0.82, "PBEsol": 0.6, "rev-vdW-DF2": 0.72, "HSE06+D3(BJ)": 0.76}, "binding of the last atom, against a lone adatom": {"r²SCAN+rVV10": 1.6, "rev-vdW-DF2": 1.36}, "energy per atom over the bulk metal": {"r²SCAN+rVV10": 2.31, "PBEsol": 1.98, "rev-vdW-DF2": 2.06}, "binding per atom, against free atoms": {"r²SCAN+rVV10": 6.0, "PBEsol": 6.95, "rev-vdW-DF2": 6.19, "HSE06+D3(BJ)": 5.97}, "binding against two clusters, of 4 and 2 atoms": {"r²SCAN+rVV10": 3.9, "PBEsol": 3.86, "rev-vdW-DF2": 3.65, "HSE06+D3(BJ)": 4.24}}, "agreement_on_the_sign": {"heaped less flat, for the whole cluster (positive if flat is lower)": "all 4 methods agree", "binding per atom, against lone adatoms": "all 4 methods agree"}, "reacted_over_the_lowest_intact_in_r²SCAN+rVV10_eV": -1.8, "structures_in_r²SCAN+rVV10": {"surface_cell_ang": [[14.53, 0.0], [7.27, 12.59]], "flat": {"shape": "planar", "raised_atoms": 0, "distances_between_neighbours_ang": [2.59, 2.64, 2.65, 2.7, 2.73, 2.83, 2.96, 3.01, 3.32], "each_atom's_nearest_in_the_slab_ang": ["S 2.38, S 2.48", "S 2.38, S 2.38, S 2.56", "S 2.32, S 2.41, S 2.45", "S 2.44, S 2.48, S 2.68", "S 2.39, S 2.46, S 2.52", "S 2.37, S 2.60"], "heights_over_the_clean_slab's_highest_atom_but_H_ang": [1.62, 1.16, 0.96, 1.09, 1.22, 1.67], "largest_move_of_a_slab_atom_but_H_ang": 0.53, "bader_charge_e": 4.05, "atoms'_Hirshfeld_moments_muB": [0.0, 0.0, 0.0, 0.0, 0.0, 0.0], "moment_of_the_cell_muB": 0.0, "highest_filled_and_lowest_empty_level_on_the_mesh_from_the_vacuum_eV": [-4.18, -4.02], "binding_within_the_cluster_lifted_off_and_frozen_eV": 19.71, "binding_of_that_frozen_cluster_to_the_slab_eV": 14.4, "distance_to_its_periodic_image_ang": 9.2, "atoms_from_its_middle_ang": ["Ta -0.21 0.42 0.33", "Ta -2.89 0.66 -0.13", "Ta 0.83 2.97 -0.33", "Ta 2.42 0.05 -0.20", "Ta -1.37 -1.93 -0.06", "Ta 1.23 -2.17 0.38"], "nearest_slab_atoms_ang": ["S 2.83 2.26 -1.25", "S 0.32 -1.02 -1.49", "S -3.18 -1.21 -1.56", "S -1.28 2.11 -1.12", "S 4.43 -0.89 -1.20", "S 0.68 5.29 -1.08", "S -1.35 -4.08 -1.37", "S -4.79 2.02 -1.18", "S 2.37 -4.07 -0.98", "Hf -2.97 1.08 -2.94", "Hf 0.83 1.18 -2.62", "Hf 2.43 -1.89 -2.54", "Hf -1.33 -2.17 -3.22", "Hf 2.40 4.19 -2.80", "Hf -1.08 4.15 -2.62"]}, "heaped": {"shape": "three-dimensional", "raised_atoms": 2, "distances_between_neighbours_ang": [2.39, 2.44, 2.64, 2.78, 2.78, 2.83, 2.84, 2.84, 2.86, 2.86, 2.91, 2.91], "each_atom's_nearest_in_the_slab_ang": ["S 2.39, S 2.52, S 2.62", "S 2.35, S 2.56, S 2.56", "S 4.03", "S 2.38, S 2.52, S 2.62", "S 2.37, S 2.37, S 2.73", "S 3.82"], "heights_over_the_clean_slab's_highest_atom_but_H_ang": [1.1, 1.12, 3.22, 1.1, 0.96, 3.22], "largest_move_of_a_slab_atom_but_H_ang": 0.59, "bader_charge_e": 3.32, "atoms'_Hirshfeld_moments_muB": [0.0, 0.0, 0.0, 0.0, 0.0, 0.0], "moment_of_the_cell_muB": 0.0, "highest_filled_and_lowest_empty_level_on_the_mesh_from_the_vacuum_eV": [-4.02, -3.69], "binding_within_the_cluster_lifted_off_and_frozen_eV": 25.78, "binding_of_that_frozen_cluster_to_the_slab_eV": 10.22, "distance_to_its_periodic_image_ang": 10.5, "atoms_from_its_middle_ang": ["Ta -1.41 0.05 -0.69", "Ta 0.00 -2.49 -0.67", "Ta 0.00 1.15 1.43", "Ta 1.42 0.05 -0.68", "Ta 0.00 2.50 -0.83", "Ta 0.00 -1.25 1.43"], "nearest_slab_atoms_ang": ["S 0.01 -0.88 -2.37", "S -2.13 2.18 -1.82", "S 2.13 2.18 -1.82", "S -1.80 -4.01 -1.69", "S 1.80 -4.00 -1.70", "S -3.58 -0.96 -1.76", "S 3.58 -0.96 -1.77", "S 0.00 5.13 -1.54", "Hf 0.00 1.31 -3.45", "Hf -1.85 -1.99 -3.44", "Hf 1.86 -1.99 -3.46"]}, "reacted": {"shape": "three-dimensional", "distances_between_neighbours_ang": [2.45, 2.56, 2.61, 2.69, 2.78, 2.83, 2.83, 2.88, 2.91, 3.04, 3.05, 3.22], "each_atom's_nearest_in_the_slab_ang": ["S 2.37, S 2.47, S 2.60", "S 2.57, S 2.60, S 2.60, Hf 2.82, Hf 2.89", "S 2.52, S 2.65", "S 2.42, S 2.50, S 2.60", "S 2.48, S 2.52, S 2.61", "S 2.50"], "heights_over_the_clean_slab's_highest_atom_but_H_ang": [0.77, -0.27, 2.25, 0.69, 0.75, 3.0], "slab_bonds_parted": {"Hf–S": 4}, "largest_move_of_a_slab_atom_but_H_ang": 2.89, "bader_charge_e": 3.52, "atoms'_Hirshfeld_moments_muB": [0.3, 0.1, 0.0, 0.1, 0.0, 0.3], "moment_of_the_cell_muB": 2.0, "highest_filled_and_lowest_empty_level_on_the_mesh_from_the_vacuum_eV": [-4.1, -3.87], "distance_to_its_periodic_image_ang": 10.5, "atoms_from_its_middle_ang": ["Ta 0.03 2.22 -0.43", "Ta -1.20 -0.35 -1.47", "Ta -1.14 0.06 1.05", "Ta 1.46 -0.22 -0.51", "Ta -0.19 -2.62 -0.45", "Ta 1.03 0.91 1.81"], "nearest_slab_atoms_ang": ["S 2.11 1.88 -1.52", "S -2.38 1.75 -0.57", "S 0.72 -1.56 1.59", "S 3.59 -1.29 -1.26", "S -1.83 -4.33 -1.28", "S -3.55 -1.46 -1.38", "S 0.09 4.75 -1.04", "S -1.81 -0.17 -3.99", "S 1.65 -4.36 -1.08", "Hf 0.41 0.99 -3.35", "Hf 1.58 -2.29 -2.70", "Hf -1.86 -2.59 -3.17", "Hf -3.86 0.73 -2.65", "Hf -1.81 3.74 -2.47"]}}, "states_in_HSE06+D3(BJ)": {"flat": {"moment_of_the_cell_muB": 0.0, "highest_filled_and_lowest_empty_level_on_the_mesh_from_the_vacuum_eV": [-4.16, -3.85]}, "heaped": {"moment_of_the_cell_muB": 0.0, "highest_filled_and_lowest_empty_level_on_the_mesh_from_the_vacuum_eV": [-4.08, -3.52]}, "clean slab": {"band_edges_from_the_vacuum_on_a_3x3_mesh_through_Gamma_eV": [-7.02, -4.89]}, "D3's_part_of_heaped_less_flat_which_can_jump_with_coordination_eV": 0.39}, "lone_adatom": {"binding_against_the_free_atom_eV": {"r²SCAN+rVV10": 5.18, "PBEsol": 6.35, "rev-vdW-DF2": 5.47, "HSE06+D3(BJ)": 5.21}, "in_r²SCAN+rVV10": {"each_atom's_nearest_in_the_slab_ang": ["S 2.34, S 2.34, S 2.34"], "heights_over_the_clean_slab's_highest_atom_but_H_ang": [0.79], "largest_move_of_a_slab_atom_but_H_ang": 0.21, "bader_charge_e": 1.08, "atoms'_Hirshfeld_moments_muB": [0.4], "moment_of_the_cell_muB": 1.0, "highest_filled_and_lowest_empty_level_on_the_mesh_from_the_vacuum_eV": [-5.14, -4.99]}}, "free_atom's_unpaired_electrons": {"r²SCAN+rVV10": 3.0, "PBEsol": 3.0, "rev-vdW-DF2": 3.0, "HSE06+D3(BJ)": 3.0}, "bulk_metal_cohesive_energy_eV": {"r²SCAN+rVV10": 8.31, "PBEsol": 8.93, "rev-vdW-DF2": 8.26}, "clean_slab_in_r²SCAN+rVV10": {"band_edges_from_the_vacuum_on_a_3x3_mesh_through_Gamma_eV": [-6.71, -5.08]}, "other_runs": "Those of the lone adatom, the clean slab and the other references are in this pair's record of two atoms, and each smaller cluster's in its own.", "notes_on_the_results": {"doubts": ["With 3 Ta, a flat structure that was about 1.2 eV lower on the rough settings didn't keep that form as it was relaxed further. So the flat one that is left lies high, and the energies that would rest on it are left out.", "With 2, 3, 4 and 6 Ta a reacted structure lies lower in r²SCAN+rVV10, so the intact ones that the energies use are only metastable.", "The program questioned the state or energy of the heaped cluster of 5 in r²SCAN+rVV10 (unconfirmed_state)."]}, "run_times": ["relaxations with a learned potential, and not DFT, 5 runs (54 atoms): 1 to 20 s each on one shared H100.", "search for a cluster's structures on the learned potential PET-MAD-S v1.6.0 (54 atoms): 299 s on 8 vCPUs (AMD EPYC).", "search for a cluster's structures on the learned potential PET-OMat-S v1.0.0 (54 atoms): 250 s on 8 vCPUs (AMD EPYC).", "r²SCAN+rVV10 points of a first look at a cluster, in the DFT code, 15 runs (54 atoms): 208 to 963 s each on 8 vCPUs (AMD EPYC, AMD EPYC 9755, Intel Xeon).", "r²SCAN+rVV10 points of a first look at a cluster (first steps chosen on PET-MAD-S v1.6.0, corrected to them), in the DFT code, 7 runs (54 atoms): 322 to 1,060 s each on 8 vCPUs (AMD EPYC 9755, Intel Xeon).", "r²SCAN+rVV10 points of a first look at a cluster (first steps chosen on PET-OMat-S v1.0.0, corrected to them), in the DFT code, 5 runs (54 atoms): 357 to 994 s each on 8 vCPUs (AMD EPYC, AMD EPYC 9755, Intel Xeon).", "r²SCAN+rVV10 points that relax a cluster (first steps chosen on PET-OMat-S v1.0.0, corrected to them), in the DFT code, 3 runs (54 atoms): 245 to 1,052 s each on 8 vCPUs (Intel Xeon).", "r²SCAN+rVV10 points that relax a cluster, in the DFT code, 2 runs (54 atoms): 163 to 1,239 s each on 8 vCPUs (AMD EPYC 9755, Intel Xeon).", "r²SCAN+rVV10 points that relax a cluster (first steps chosen on PET-MAD-S v1.6.0, corrected to them), in the DFT code (54 atoms): 334 s on 8 vCPUs (Intel Xeon).", "r²SCAN+rVV10 points that relax a cluster, with the search for lower states (first steps chosen on PET-OMat-S v1.0.0, corrected to them), in the DFT code (54 atoms): 6,091 s on 16 vCPUs (Intel Xeon).", "r²SCAN+rVV10 points that relax a cluster, with the search for lower states, in the DFT code, 2 runs (54 atoms): 537 to 945 s each on 16 vCPUs (AMD EPYC, Intel Xeon).", "PBEsol points that relax a cluster, with the search for lower states (first steps chosen on PET-OMat-S v1.0.0, corrected to them), in the DFT code (54 atoms): 310 s on 16 vCPUs (AMD EPYC).", "rev-vdW-DF2 points that relax a cluster, with the search for lower states (first steps chosen on PET-OMat-S v1.0.0, corrected to them), in the DFT code (54 atoms): 298 s on 16 vCPUs (AMD EPYC).", "HSE06+D3(BJ) single point of a cluster on its slab, with the search for lower states, in the DFT code, 2 runs (54 atoms): 1,562 to 3,158 s each on 32 vCPUs (AMD EPYC, Intel Xeon).", "r²SCAN+rVV10 single points of a cluster lifted off its slab, with the search for lower states, in the DFT code, 2 runs (6 atoms): 419 to 974 s each on 8 vCPUs (Intel Xeon).", "PBEsol points that relax a cluster, with the search for lower states, in the DFT code (54 atoms): 210 s on 16 vCPUs (AMD EPYC).", "rev-vdW-DF2 points that relax a cluster, with the search for lower states, in the DFT code (54 atoms): 490 s on 16 vCPUs (AMD EPYC)."]}